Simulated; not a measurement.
{"reaction": "ReCl5 + SiH2I2 → ReCl4I + SiH2ClI", "what": "Exchange of ligands in the gas: Cl on Re changes places with I on the Si of SiH2I2.", "about": "One reaction of two uncharged molecules in the gas. The first is a precursor for atomic layer or chemical vapour deposition, a fragment of one or the product of its earlier exchanges, and the other a co-reactant, etchant, by-product or radical that it may meet. Such reactions run where doses overlap, and are only analogues of those on a surface. The reaction was listed by rule, so the same pair may react faster in another way, and its molecules may never have been made. Each is taken as a monomer, though some, such as BH3 and many of Al's, dimerise. Formulas show which atoms are joined, and no multiple bonds.", "method": {"program": "PySCF 2.15.1, in Gaussian basis sets with density fitting. Elements beyond Kr have scalar-relativistic core potentials, and lighter ones no relativity.", "search": "The learned potential OrbMol-v2 searched each molecule's shapes, conformers and spins. It sought the path from random guesses with the bonds half made, and by drawing the free molecules together, and followed each saddle down on both sides. Isomers of one complex are taken to interconvert freely.", "structures": "The lowest few forms of each molecule and the lowest path's saddles were relaxed in ωB97X-D3(BJ), in def2-TZVP with def2-SVP on C and H. So were that path's intermediates, and the reactants' complex and the deepest one where the potential binds them by over 34 kJ/mol, in one whole spin. That functional also gave the harmonic vibrations (by finite differences), the dipoles, the Mayer bond orders and the Hirshfeld charges, whose free atoms are spherical, spin-restricted Hartree–Fock ones. A structure that is marked as repeated is ωB97X-V's instead, as are its vibrations.", "energies": "Single points on those structures in def2-TZVPD, with no counterpoise correction. ωB97M-V is the main method, and each molecule has the spin that is lowest in it. Open shells are unrestricted, and so is a singlet saddle, pair's complex or molecule with a partly filled d shell, where ωB97X-D3(BJ) finds that lower. Those states were tested for stability only in that functional, from which the others start. The d⁰ molecules of Cr, Ru and Os were tested too, unless a doubt says otherwise, but are taken as open shells only where all four functionals prefer that by 8 kJ/mol or more, since exact exchange favours it. Other singlet molecules are restricted and untested. r²SCAN has no exact exchange, and usually puts barriers too low. Spin–orbit coupling is left out, but for the levels of free O, OH and halogen atoms, which are from separate first-order PBE0 runs in our DFT code.", "CCSD(T)": "On restricted Hartree–Fock orbitals with a frozen core, in def2-TZVPP, plus MP2's change on going to def2-QZVPP. It isn't extrapolated to a complete basis. Transition metals' outer s and p shells, and the d shells of Ga to Br and In to I, are correlated in these valence bases with no counterpoise correction, which overbinds their saddles and complexes (by up to 26 kJ/mol, or 39%, in a few tests in MP2).", "thermal_terms": "Ideal gases at 1 bar, of rigid rotors with unscaled harmonic vibrations, each in one conformer. The entropy of modes under about 100 cm⁻¹ is damped by Grimme's formula. All the methods share these terms.", "rates": "Transition-state theory from the free reactants over each saddle, with Eckart's tunnelling. That is in series with their meeting, as hard spheres 5 Å across, and with the products' parting, by detailed balance with such a meeting (or for a single product, with its falling apart at kT/h). They're forward rates, in the limit of high pressure, with any complex in a steady state. An error of 10 kJ/mol changes one eightfold at 300 °C. The shared entropies' error can be tenfold too, and isn't in the spread."}, "known_errors": ["Against measurements on small molecules, ωB97M-V missed three of our five marks. Its reaction enthalpies are off by 7 kJ/mol on average (8%) in 27 cases with no transition metal, which passed, and by 20 (24%) in 14 with one, which missed. Its 16 rates of abstraction are off threefold on average, which passed. Its 12 other rates are off twentyfold, and their changes between like cases by 106%, which missed. The worst are its only two of transition metals: Ti(NMe2)4 with NH3 is ten million times too slow, for no known reason, and Fe(CO)4 with H2, which changes spin, 20,000 times too fast. Its 20 activation energies are off by 7 kJ/mol (42%), which missed. In that order CCSD(T), which lacks that Ti case, is off by 6%, 16%, elevenfold, eightfold and 21%. Four more cases have no calculated rate. Nearly all the rates are of silanes and germanes, and none is of Mo, W, Ru, Rh or Ir, nor of an exchange between centres, a silylation, an addition to an oxo or a transfer of O.", "In 47 random cases with a rate, most of them small, a separate search from other random starts gave one over ten times higher in 1 (2%), by 300,000 times, and over ten times lower in 2.", "DFT refines only the potential's lowest saddle for a stage, unless that fails. "], "molecules": {"ReCl5": {"spin": "triplet", "other_spins_over_it_kJ_mol": {"singlet, as one determinant that mixes spins (⟨S²⟩ is 1.00 in ωB97M-V), so the pure spin's gap can be twice this": {"ωB97M-V": 32.3, "PW6B95-D3(BJ)": 27.5, "PBE0-D3(BJ)": 29.9, "r²SCAN-D4": 32.7}}, "reacting_bonds": ["Re–Cl 2.29 Å, order 1.04"], "charges_e": ["Re +0.46"], "dipole_D": 0.01, "symmetry_number": 6}, "SiH2I2": {"spin": "singlet", "reacting_bonds": ["Si–I 2.41 Å, order 1.18"], "charges_e": ["Si +0.24"], "dipole_D": 0.84, "symmetry_number": 2}, "ReCl4I": {"spin": "triplet", "other_spins_over_it_kJ_mol": {"singlet, as one determinant that mixes spins (⟨S²⟩ is 0.99 in ωB97M-V), so the pure spin's gap can be twice this": {"ωB97M-V": 32.4, "PW6B95-D3(BJ)": 27.6, "PBE0-D3(BJ)": 30.0, "r²SCAN-D4": 33.0}}, "reacting_bonds": ["Re–I 2.51 Å, order 1.30"], "charges_e": ["Re +0.39"], "dipole_D": 1.36, "symmetry_number": 2}, "SiH2ClI": {"spin": "singlet", "reacting_bonds": ["Si–Cl 2.04 Å, order 1.18"], "charges_e": ["Si +0.30"], "dipole_D": 1.06, "symmetry_number": 1}}, "reaction_enthalpy_at_298_K_kJ_mol": {"ωB97M-V": -26.8, "PW6B95-D3(BJ)": -31.3, "PBE0-D3(BJ)": -27.2, "r²SCAN-D4": -26.5, "CCSD(T)": -35.3, "range": "8.8 kJ/mol, 30% of their mean size", "signs": "agree"}, "of_which_zero_point_kJ_mol": 0.3, "reaction_entropy_at_298_K_J_mol_K": 13.5, "ωB97M-V_reaction_free_energy_at_1_bar_kJ_mol": {"100 °C": -31.7, "200 °C": -32.9, "300 °C": -34.1, "400 °C": -35.3}, "paths": [{"whole_spin": "triplet", "tries": 192, "path": "The lowest found. A lower one may exist.", "stages": [{"repeated": "So it was repeated in ωB97X-V, which gave any structure and vibrations here. ", "saddle_between": "the reactants' complex and the products' complex, by descents in DFT", "imaginary_mode_cm-1": "122i", "enthalpy_over_the_free_reactants_at_298_K_kJ_mol": {"ωB97M-V": 49.9, "PW6B95-D3(BJ)": 39.5, "PBE0-D3(BJ)": 41.0, "r²SCAN-D4": 42.5, "range": "10.4 kJ/mol, 24% of their mean size", "signs": "agree"}, "of_which_zero_point_kJ_mol": 1.7, "entropy_at_298_K_J_mol_K": -176.4, "parting": ["Re–Cl 2.52 Å, order 0.55", "Si–I 2.79 Å, order 0.62"], "forming": ["Re–I 2.77 Å, order 0.72", "Si–Cl 2.33 Å, order 0.68"], "charge_on_the_first_reactants_atoms_e": -0.04, "spin_on_them": 1.96, "structure_Å": "Re 0.00 0.00 0.00; Cl -0.07 2.14 -0.57; Cl 2.27 -0.11 0.18; Cl 0.08 -0.87 -2.08; Cl -0.22 0.26 2.23; Cl -0.25 -2.43 0.62; I -2.74 -0.33 -0.11; Si -2.37 -3.09 -0.11; H -1.97 -4.34 0.57; H -2.11 -3.10 -1.56; I -4.79 -3.32 0.34"}]}], "rates": {"°C": [100, 200, 300, 400], "log10_rate_constant_cm3_per_molecule_and_s": {"ωB97M-V": [-22.7, -21.1, -20.1, -19.3], "PW6B95-D3(BJ)": [-21.2, -20.0, -19.1, -18.5], "PBE0-D3(BJ)": [-21.5, -20.2, -19.3, -18.6], "r²SCAN-D4": [-21.7, -20.3, -19.4, -18.7], "range": [1.5, 1.1, 1.0, 0.8]}, "ωB97M-V_log10_chance_per_collision": [-13.0, -11.4, -10.4, -9.7], "ωB97M-V_limited_at_300_°C_by": "a saddle", "ωB97M-V_tunnelling_factor_at_the_highest_saddle": [1.0, 1.0, 1.0, 1.0]}, "doubts": ["An open 5d shell has strong spin–orbit coupling, which is left out, and can move these energies by tens of kJ/mol."], "run_times": ["search over shapes, conformers and spins, with the learned potential OrbMol-v2, 4 runs (5 to 6 atoms): 13 to 32 s each on 4 vCPUs (AMD EPYC).", "ωB97X-D3(BJ) relaxations and vibrations, and single points in four functionals, in PySCF, 2 runs (6 atoms): 3,505 to 6,261 s each on 16 vCPUs (AMD EPYC).", "ωB97X-D3(BJ) relaxations and vibrations, and single points in four functionals, in PySCF, 2 runs (5 atoms): 95 to 118 s each on 4 vCPUs (AMD EPYC).", "search for a reaction's path, with the learned potential OrbMol-v2, 2 runs (11 atoms): 170 to 460 s each on 16 vCPUs (AMD EPYC, Intel Xeon).", "ωB97X-D3(BJ) saddle search and vibrations, and single points in four functionals, in PySCF (11 atoms): 28,966 s on 16 vCPUs (Intel Xeon).", "ωB97X-V saddle search and vibrations, and single points in four functionals, in PySCF (11 atoms): 14,098 s on 32 vCPUs (AMD EPYC).", "ωB97X-D3(BJ) relaxation of a complex, its vibrations, and single points in four functionals, in PySCF, 2 runs (11 atoms): 3,823 to 4,342 s each on 16 vCPUs (AMD EPYC).", "ωB97X-V relaxation of a complex, its vibrations, and single points in four functionals, in PySCF (11 atoms): 5,402 s on 32 vCPUs (AMD EPYC).", "CCSD(T) in a triple-zeta basis, and MP2 in that and a quadruple-zeta one, in PySCF, 2 runs (6 atoms): 4,475 to 7,260 s each on 16 vCPUs (AMD EPYC).", "CCSD(T) in a triple-zeta basis, and MP2 in that and a quadruple-zeta one, in PySCF (5 atoms): 122 s on 8 vCPUs (AMD EPYC).", "CCSD(T) in a triple-zeta basis, and MP2 in that and a quadruple-zeta one, in PySCF (5 atoms): 82 s on 4 vCPUs (AMD EPYC)."]}